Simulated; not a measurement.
{"material": "amorphous Ge₂₂Ga₁₃Si₉Se₅₆", "family": "chalcogenide glasses", "design": {"Ge": 22, "As": 0, "Sb": 0, "Si": 9, "Ga": 13, "chalcogens": {"Se": 100}}, "nominal_atomic_percent": {"Ge": 22, "Ga": 13, "Si": 9, "Se": 56.0}, "method": "One small cell of this glass, which a learned potential quenched from the melt. r²SCAN-D3 in the DFT code relaxed the atoms without spin, in a cell whose volume the potential had set, and HSE06 was run on the result. A gap lies between a cell's highest filled and lowest empty levels at Γ. The gap without tail states leaves about four orbitals per hundred atoms out of each band. The formation energy is from the elements' crystals, with no correction. The quench is many orders of magnitude faster than any real melt's, and the glass has no hydrogen or pores, so a deposited film may be denser or lighter. This composition may crystallise or unmix when it is really melted. In tests r²SCAN-D3 lowered the potential's resting cells by 20 to 75 meV/atom, so the potential's structures are approximate.", "check_against_measurements": "None of these values has been checked against measurements.", "atoms_in_the_cell": {"Ga": 10, "Ge": 17, "Se": 43, "Si": 7}, "shows_crystalline_order": false, "formation_energy_ev_per_atom": -0.32, "r2scan_gap_ev": 1.457, "r2scan_gap_without_tail_states_ev": 2.002, "hse06_gap_ev": 1.859, "hse06_gap_without_tail_states_ev": 2.456, "relaxation": {"converged": true, "steps": 24, "energy_change_ev": -3.679, "largest_force_left_ev_per_angstrom": 0.043}, "structure_from_the_learned_potential": {"cubic_cell_side_angstrom": 12.858, "positions_angstrom": {"Ga": [[4.219, 5.995, 11.864], [11.744, 6.109, 6.366], [10.799, 2.28, 5.614], [11.188, 1.911, 1.296], [11.044, 10.961, 12.233], [0.381, 0.319, 3.589], [5.591, 11.755, 2.376], [9.848, 12.444, 8.107], [5.99, 12.807, 11.651], [9.842, 9.04, 6.588]], "Ge": [[0.642, 9.904, 6.306], [7.94, 1.067, 12.691], [6.537, 6.656, 9.578], [6.304, 0.064, 7.918], [6.772, 3.656, 3.822], [4.491, 3.666, 9.478], [11.393, 3.025, 9.234], [10.578, 10.803, 9.803], [5.462, 5.451, 6.481], [4.956, 9.732, 12.589], [1.522, 2.629, 11.004], [8.64, 7.486, 3.918], [3.402, 4.96, 4.019], [1.867, 11.73, 10.716], [11.179, 4.273, 0.423], [0.184, 4.914, 3.164], [6.916, 10.437, 5.919]], "Se": [[10.86, 0.859, 3.6], [0.765, 7.389, 7.441], [3.366, 4.167, 6.216], [9.424, 11.332, 5.96], [3.527, 3.331, 2.289], [9.0, 4.84, 4.046], [6.36, 9.432, 2.16], [0.074, 7.43, 11.047], [10.34, 0.63, 12.205], [1.489, 11.013, 3.445], [5.588, 5.961, 3.918], [10.159, 8.486, 8.969], [4.968, 12.705, 4.461], [4.031, 6.306, 9.471], [10.017, 9.653, 1.131], [12.64, 4.051, 5.383], [1.766, 1.173, 5.322], [10.058, 5.247, 11.355], [6.606, 10.544, 8.312], [7.708, 3.321, 0.692], [2.935, 7.532, 0.406], [7.078, 4.125, 9.71], [1.773, 6.609, 3.659], [3.181, 9.659, 10.234], [0.753, 4.494, 12.598], [0.741, 10.645, 12.75], [11.749, 1.075, 7.521], [7.89, 12.673, 1.996], [0.792, 1.204, 1.274], [4.219, 12.138, 0.422], [6.877, 3.228, 6.372], [4.69, 0.521, 9.733], [9.984, 5.171, 7.775], [2.947, 10.674, 6.784], [8.252, 1.067, 9.001], [6.64, 6.631, 12.214], [0.804, 3.883, 9.015], [0.067, 10.71, 8.924], [7.689, 7.946, 6.209], [4.002, 3.551, 11.88], [7.345, 10.628, 11.583], [11.087, 7.913, 4.848], [11.323, 6.06, 1.974]], "Si": [[9.082, 3.863, 6.119], [7.885, 4.727, 11.78], [2.828, 12.052, 4.979], [12.484, 8.448, 9.093], [1.74, 8.796, 11.78], [7.976, 10.568, 0.967], [1.336, 3.397, 1.7]]}}, "structure_relaxed_by_dft": {"cubic_cell_side_angstrom": 12.858, "positions_angstrom": {"Ga": [[4.183, 6.395, 11.7], [11.744, 5.784, 6.509], [10.868, 2.049, 5.724], [10.942, 1.337, 1.296], [11.493, 11.306, 11.904], [0.477, 0.134, 3.91], [5.725, 12.146, 2.446], [9.538, 12.232, 8.044], [5.887, 0.523, 11.851], [9.686, 8.693, 6.732]], "Ge": [[0.832, 10.113, 5.81], [7.912, 1.806, 12.514], [6.532, 7.244, 9.206], [5.858, 12.348, 8.108], [6.693, 3.679, 3.634], [4.547, 4.108, 9.363], [10.764, 2.72, 9.457], [10.669, 10.73, 9.667], [5.457, 5.0, 6.608], [5.314, 10.028, 12.663], [0.931, 2.048, 11.047], [8.928, 7.221, 3.804], [3.397, 4.922, 4.034], [2.095, 12.062, 10.191], [10.671, 4.282, 0.616], [0.178, 5.006, 3.197], [6.663, 9.917, 6.251]], "Se": [[10.994, 0.346, 4.088], [0.709, 6.93, 7.567], [3.426, 3.699, 6.056], [9.12, 10.923, 6.038], [3.501, 3.902, 1.879], [9.062, 4.622, 3.893], [6.92, 10.003, 2.312], [0.283, 7.579, 11.181], [11.499, 0.867, 11.42], [1.609, 10.868, 3.248], [5.561, 5.943, 4.026], [10.192, 8.31, 9.122], [4.862, 0.049, 4.49], [4.049, 6.721, 9.285], [10.476, 10.779, 1.185], [12.693, 3.839, 5.378], [1.562, 12.813, 6.095], [9.917, 5.541, 11.472], [6.683, 9.833, 8.753], [7.079, 3.965, 0.663], [3.033, 7.866, 0.452], [7.089, 4.097, 9.724], [1.742, 6.621, 3.94], [3.469, 9.929, 10.29], [0.353, 4.066, 12.583], [1.021, 11.069, 12.509], [11.442, 0.88, 7.773], [7.799, 0.565, 1.949], [1.105, 1.191, 1.837], [4.267, 12.257, 0.566], [6.942, 2.923, 6.23], [4.442, 0.561, 9.896], [9.831, 4.995, 7.718], [3.302, 9.726, 6.194], [7.815, 0.666, 8.95], [6.591, 7.167, 11.884], [0.21, 3.558, 9.262], [0.092, 10.442, 8.685], [7.702, 7.524, 6.1], [3.793, 4.047, 11.694], [7.556, 11.232, 11.71], [11.119, 7.679, 5.04], [11.495, 6.266, 1.942]], "Si": [[9.109, 3.639, 5.995], [7.689, 5.12, 11.662], [3.105, 11.561, 4.9], [12.553, 8.226, 9.085], [1.924, 9.077, 11.737], [8.291, 11.322, 0.996], [1.263, 3.442, 1.723]]}}, "run_times": ["a learned potential's quench at 0.5 K/ps in LAMMPS, 4 melts to a run, 4 runs (400 atoms): 4,765 to 6,520 s each on 4 vCPUs (AMD EPYC, Intel Xeon).", "a learned potential's quench of 6 small cells in LAMMPS (78 atoms): 257 s on 4 vCPUs (AMD EPYC).", "r²SCAN-D3 relaxation, 6 runs (77 to 78 atoms): 80 to 381 s each on 16 vCPUs (AMD EPYC, Intel Xeon).", "r²SCAN-D3 single point, 6 runs (77 to 78 atoms): 9 to 17 s each on 16 vCPUs (AMD EPYC, Intel Xeon).", "HSE06 single point, 6 runs (77 to 78 atoms): 25 to 30 s each on 16 vCPUs (AMD EPYC)."]}